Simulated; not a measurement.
{"formula": "PdPtGa2", "space_group": "P2_1", "property": "Bader charges", "method": {"name": "r²SCAN, with Bader's analysis of the density", "program": "our DFT code", "known_error": "In our tests on over 100 crystals, our DFT code's and VASP's mean charges of an element differed by 0.01 e in the median, and by about 0.3 e at most, in perchlorates, where our DFT code's match a calculation with all the electrons."}, "notes": ["A Bader charge is not an oxidation state: in a salt it's usually smaller, and in an alloy it also counts how the atoms share the space.", "Our own script averages the atoms' charges, and gives any maximum of the density on a bond between two like atoms of a non-metal or metalloid to those atoms.", "Electrons between the atoms, as in an electride, count as an atom's unless the density has a maximum there.", "The values leave out spin–orbit coupling."], "values": {"mean_charges_e": {"Pd": -0.47, "Pt": -0.91, "Ga": 0.69}, "mean_basin_volumes_Å3": {"Pd": 16.5, "Pt": 19.3, "Ga": 11.7}}, "structure": {"cell": {"a": 4.911, "b": 4.911, "c": 4.913, "beta": 90.51}, "sites": [["Pd", "2a", 0.1422, 0, 0.1043], ["Pt", "2a", 0.3542, 0.287, 0.6092], ["Ga", "2a", 0.1561, 0.7998, 0.5914], ["Ga", "2a", 0.3417, 0.485, 0.0941]], "relaxed_in": "r²SCAN", "starting_structure": "a guess, made by putting other elements into another crystal's structure, and relaxing or resizing it with learned potentials"}, "ground_state": {"method": "r²SCAN", "program": "our DFT code", "energy_above_hull_meV_per_atom": 2, "magnetic_order": "none"}, "run_times": {"this_property": ["Our DFT code, r²SCAN single point with Bader charges (8 atoms, 686 k-points): 23 s on 16 vCPUs (AMD EPYC)."]}}